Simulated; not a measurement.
{"property": "how strain changes a point defect's energies", "host": "polar Hf0.5Zr0.5O2 with its cations ordered", "formula": "HfZrO4", "defect": "F on a site of O paired with N on a site of O", "symbol": "F_O–N_O", "method": "Plane-wave PAW DFT, in a supercell of 144 sites with one k-point away from Γ, Gaussian smearing of 0.01 eV and no symmetry, at 0 K and without vibrations, dispersion or spin–orbit coupling. Each charge starts from its own lowest site, structure and spin, which a search of many sites, rebonded shapes and random moves had found in r²SCAN and HSE06, without strain and with an older build. HSE06 relaxed the atoms to 0.005 eV/Å without strain, and to 0.01 at each strain of the series. DD-r²SCAN and r²SCAN each moved the atoms again, without strain. Each method has its own lattice and elastic constants, and its cutoff's middle is 510 eV in HSE06, 570 eV in DD-r²SCAN and 570 eV in r²SCAN. DD-r²SCAN is a dielectric-dependent global hybrid on r²SCAN, whose 20.5% of exact exchange is the inverse of r²SCAN's optical permittivity. Each relaxed cell was searched for lower electronic states, with an open shell's net spin held. A strained one starts from the unstrained structure and magnetic order, so another form may come lower under strain. Dipoles come from the stress less the perfect supercell's, averaged over the defect's own symmetry. Charged formation energies have Kumagai and Oba's correction, with r²SCAN's static permittivity and its slope in the strain. Their dipoles take the band edge's own slope, in place of the program's estimated offset.", "known_error": "Against measurements, and as a share of their mean size, HSE06 missed the volumes of 12 dopants in Si, Ge, GaAs and diamond by 20% on average, the pressure shifts of 16 levels in Si, Ge, GaAs and InP by 19%, and the traceless dipoles of 6 defects in Si and diamond by 26%, with every clear sign right. Most of those levels' shifts are largely the band's own. No other host was checked, and so no oxide or nitride.", "definitions": "Strain and stress are positive in tension. The conventional cell's a lies along x and its b in the plane of x and y, and tensors are listed as xx, yy, zz, yz, xz and xy. The elastic dipole is minus the formation energy's slope in the strain, with the atoms' chemical potentials fixed. The relaxation volume is that energy's slope in the pressure, where 1 Å³ is 6.24 meV/GPa. It's the crystal's change of volume at a fixed number of sites. An atom's listed neighbours are only its nearest, and may leave out bonds that are over about a tenth longer. A charged defect's values depend on where its electrons go, and have the Fermi level tied to the valence band's top unless they name the conduction band. Where a strain splits either edge, dipoles and slopes take its mean, while the series takes the highest valence state and the lowest conduction one. Under biaxial strain the crystal is a film on the named plane with a free face, and under uniaxial stress a bar along the named direction with free sides, both by linear elasticity. The values hold only for the printed form and its copies under the host's symmetry. Any form on an unlike site or along an unlike bond wasn't strained, though it can lie close in energy and have slopes of the other sign.", "notes": ["By the search it can also take the charge -2, +4 and +6, at which it wasn't strained.", "All the methods share a supercell and k-point that needn't have the host's symmetry. Where an unpaired electron has nearly equal orbitals to choose from, that can pick one or turn the dipole."], "host_crystal": {"space_group": "Pc", "a_b_c_Å": {"HSE06": [5.256, 5.046, 5.072], "DD-r²SCAN": [5.242, 5.034, 5.059], "r²SCAN": [5.265, 5.051, 5.078]}, "β_in_HSE06_degrees": 90.2, "volume_per_atom_Å3": {"HSE06": 11.21, "DD-r²SCAN": 11.13, "r²SCAN": 11.25}, "bulk_modulus_GPa": {"HSE06": 215, "DD-r²SCAN": 227, "r²SCAN": 214}, "elastic_constants_in_HSE06_GPa": {"C11": 370, "C12": 141, "C13": 105, "C22": 415, "C23": 132, "C25": 3, "C33": 406, "C35": 3, "C44": 95, "C46": -2, "C55": 88, "C66": 130}, "band_gap_eV": {"HSE06": 5.63, "DD-r²SCAN": 6.36, "r²SCAN": 4.47}, "gap_under_pressure_meV_per_GPa": {"HSE06": 10.9, "DD-r²SCAN": 13.5, "r²SCAN": 13.0}, "dipole_to_add_per_unit_charge_for_the_conduction_band_in_HSE06_eV": [-0.3, 3.6, 4.3, 0.0, 0.6, 0.0]}, "states": [{"charge": 2, "net_spin_μB": 0, "structure_in_HSE06": {"point_group_within_0.1_Å": "1", "in_words": "One F has 2 Hf at 2.15 to 2.23 Å, 1 Zr at 2.37 Å and 1 O at 2.50 Å, and lies on a site of O, which in the perfect crystal has 3 neighbours at a mean 2.11 Å. One N has 1 O at 1.51 Å, 2 Zr at 2.16 Å and 1 Hf at 2.31 Å, and lies 0.40 Å from a site of O, which in the perfect crystal has 3 neighbours at a mean 2.10 Å. The host's other largest moves are O by 0.83 Å and Zr by 0.30 Å.", "nearest_atoms_Å": ["F 0.45 0.09 1.35", "N -0.43 -0.10 -1.34", "O 1.02 -0.50 -1.42", "Hf 1.36 -1.75 1.99", "Zr 0.98 1.35 -0.59", "Zr -1.66 -1.71 -0.58", "Hf -1.43 1.10 2.01", "Hf -1.29 1.05 -3.15", "O -0.32 2.38 0.70"]}, "Bader_charges_and_volumes_in_HSE06": "F -0.82 e and 11.1 Å³; N -1.01 e and 11.9 Å³; the perfect host's Hf +2.78 e and 9.7 Å³; the perfect host's O -1.38 e and 11.9 Å³; the perfect host's Zr +2.74 e and 9.8 Å³", "elastic_dipole_eV": {"HSE06": [5.4, 8.6, 10.2, -1.0, 1.7, -1.3], "DD-r²SCAN": [4.8, 8.4, 10.1, -1.0, 1.8, -0.8], "r²SCAN": [4.9, 8.5, 9.9, -1.0, 1.8, -0.7]}, "relaxation_volume_Å3": {"HSE06": 5.9, "DD-r²SCAN": 5.4, "r²SCAN": 5.7}, "relaxation_volume_with_the_Fermi_level_at_the_conduction_band_Å3": {"HSE06": 9.4, "DD-r²SCAN": 9.7, "r²SCAN": 9.9}, "slopes_of_the_formation_energy": {"meV_per_%_of_biaxial_strain": {"(0 0 1)": {"HSE06": -79, "DD-r²SCAN": -71, "r²SCAN": -74}}, "meV_per_%_of_strain_under_uniaxial_stress": {"[1 0 0]": {"HSE06": -12, "DD-r²SCAN": -5, "r²SCAN": -7}}}}, {"charge": 0, "net_spin_μB": 0, "structure_in_HSE06": {"point_group_within_0.1_Å": "1", "in_words": "One F has 1 Zr at 2.11 Å, 1 Hf at 2.28 Å and 1 Zr at 2.33 Å, and lies on a site of O, which in the perfect crystal has 3 neighbours at a mean 2.10 Å. One N has 2 Zr at 2.09 to 2.20 Å and 2 Hf at 2.11 to 2.16 Å, and lies on a site of O, which in the perfect crystal has 4 neighbours at a mean 2.19 Å.", "nearest_atoms_Å": ["N 0.38 -1.18 -0.28", "F -0.37 1.18 0.26", "Zr 1.51 0.02 1.01", "Zr -1.25 2.93 1.04", "Hf 1.75 -2.23 -1.50", "Hf -0.84 -0.01 -1.62", "Zr -1.14 -2.20 0.95"]}, "Bader_charges_and_volumes_in_HSE06": "F -0.83 e and 11.1 Å³; N -1.75 e and 12.9 Å³", "elastic_dipole_eV": {"HSE06": [1.5, 3.5, 4.2, 1.5, 1.4, -3.5], "DD-r²SCAN": [1.7, 3.6, 4.4, 1.5, 1.3, -3.6], "r²SCAN": [1.5, 3.4, 4.1, 1.5, 1.3, -3.4]}, "relaxation_volume_Å3": {"HSE06": 2.2, "DD-r²SCAN": 2.3, "r²SCAN": 2.2}, "slopes_of_the_formation_energy": {"meV_per_%_of_biaxial_strain": {"(0 0 1)": {"HSE06": -25, "DD-r²SCAN": -27, "r²SCAN": -24}}, "meV_per_%_of_strain_under_uniaxial_stress": {"[1 0 0]": {"HSE06": 1, "DD-r²SCAN": 1, "r²SCAN": 2}}}}, {"charge": -1, "net_spin_μB": 1, "structure_in_HSE06": {"point_group_within_0.04_Å": "1", "in_words": "One F has 1 Zr at 2.16 Å, 1 Hf at 2.25 Å, 1 Zr at 2.32 Å and 1 N at 2.53 Å, and lies on a site of O, which in the perfect crystal has 3 neighbours at a mean 2.10 Å. One N has 2 Zr at 2.09 to 2.20 Å and 2 Hf at 2.11 to 2.17 Å, and lies on a site of O, which in the perfect crystal has 4 neighbours at a mean 2.19 Å. The largest moments, in μB, are 0.46 on Zr.", "nearest_atoms_Å": ["N 0.38 -1.18 -0.27", "F -0.37 1.18 0.25", "Zr 1.50 0.03 1.01", "Hf 1.74 -2.22 -1.49", "Zr -1.34 2.92 1.10", "Hf -0.85 0.00 -1.61", "Zr -1.14 -2.21 0.95"]}, "Bader_charges_and_volumes_in_HSE06": "F -0.83 e and 11.3 Å³; N -1.75 e and 12.8 Å³", "elastic_dipole_eV": {"HSE06": [1.4, 9.0, 10.4, 3.1, 1.2, -1.8], "DD-r²SCAN": [2.1, 10.0, 11.4, 3.2, 1.1, -1.8], "r²SCAN": [1.6, 8.2, 10.4, 2.8, 0.9, -1.7]}, "relaxation_volume_Å3": {"HSE06": 4.9, "DD-r²SCAN": 5.4, "r²SCAN": 4.9}, "relaxation_volume_with_the_Fermi_level_at_the_conduction_band_Å3": {"HSE06": 3.2, "DD-r²SCAN": 3.2, "r²SCAN": 2.8}, "slopes_of_the_formation_energy": {"meV_per_%_of_biaxial_strain": {"(0 0 1)": {"HSE06": -44, "DD-r²SCAN": -52, "r²SCAN": -35}}, "meV_per_%_of_strain_under_uniaxial_stress": {"[1 0 0]": {"HSE06": 29, "DD-r²SCAN": 30, "r²SCAN": 27}}}}], "levels": [{"transition": "(+2/0)", "notes": ["These charges' lowest forms are different centres, on unlike sites, along unlike axes or with their parts exchanged. So this level and its shifts hold only if the defect can move from one to the other."], "above_the_valence_band_eV": {"HSE06": 1.76, "DD-r²SCAN": 2.03, "r²SCAN": 0.91}, "growth_of_its_distance_from_the_valence_band_meV_per_GPa": {"HSE06": -11, "DD-r²SCAN": -10, "r²SCAN": -11}, "growth_of_its_distance_from_the_conduction_band_meV_per_GPa": {"HSE06": 22, "DD-r²SCAN": 23, "r²SCAN": 24}}, {"transition": "(0/-1)", "notes": ["In r²SCAN it lies outside the gap."], "above_the_valence_band_eV": {"HSE06": 5.39, "DD-r²SCAN": 5.82, "r²SCAN": 4.53}, "growth_of_its_distance_from_the_valence_band_meV_per_GPa": {"HSE06": 17, "DD-r²SCAN": 20, "r²SCAN": 17}, "growth_of_its_distance_from_the_conduction_band_meV_per_GPa": {"HSE06": -6, "DD-r²SCAN": -6, "r²SCAN": -4}}], "agreement_of_the_methods": "Each of the defect's volumes and slopes has 3 methods. Of the 14 that aren't close to zero, they agree on every sign, and their range is a median 11% of the largest size. They agree on the order of the charges' volumes.", "series_in_HSE06": {"hydrostatic_pressure": {"volume_change_%": [-1.5, 0.0, 1.5], "pressure_GPa": [3.38, 0.0, -3.06], "band_gap_eV": [5.668, 5.627, 5.598], "charge_+2": {"change_in_formation_energy_meV": [114, 0, -124], "the_same_at_the_conduction_band_meV": [197, 0, -181], "mean_distance_from_F_to_its_2_nearest_Hf_Å": [2.178, 2.191, 2.204], "mean_distance_from_N_to_its_1_nearest_O_Å": [1.508, 1.507, 1.506]}, "charge_0": {"change_in_formation_energy_meV": [46, 0, -42], "mean_distance_from_F_to_its_2_nearest_Zr_Å": [2.203, 2.219, 2.236], "mean_distance_from_N_to_its_2_nearest_Zr_Å": [2.13, 2.144, 2.157]}, "charge_-1": {"change_in_formation_energy_meV": [105, 0, -92], "mean_distance_from_F_to_its_2_nearest_Zr_Å": [2.224, 2.24, 2.257], "mean_distance_from_N_to_its_2_nearest_Zr_Å": [2.131, 2.143, 2.157]}, "(+2/0)_between_different_centres_above_the_valence_band_eV": [1.73, 1.764, 1.804], "(0/-1)_above_the_valence_band_eV": [5.446, 5.386, 5.336]}, "biaxial_strain_on_(0 0 1)": {"strain_%": [-2.0, -1.0, 0.0, 1.0, 2.0], "stress_GPa": [-10.21, -4.89, 0.0, 4.36, 8.01], "volume_change_per_unit_strain": 1.42, "band_gap_eV": [5.648, 5.638, 5.627, 5.625, 5.643], "rise_of_the_valence_top_beyond_its_mean_slope_meV": [0, -1, 0, -4, -19], "charge_+2": {"change_in_formation_energy_meV": [151, 75, 0, -84, -184], "the_same_at_the_conduction_band_meV": [194, 98, 0, -87, -151], "mean_distance_from_F_to_its_2_nearest_Hf_Å": [2.152, 2.171, 2.191, 2.212, 2.233], "mean_distance_from_N_to_its_1_nearest_O_Å": [1.509, 1.508, 1.507, 1.506, 1.504]}, "charge_0": {"change_in_formation_energy_meV": [57, 27, 0, -22, -37], "mean_distance_from_F_to_its_2_nearest_Zr_Å": [2.175, 2.197, 2.219, 2.243, 2.266], "mean_distance_from_N_to_its_2_nearest_Zr_Å": [2.12, 2.131, 2.144, 2.157, 2.173]}, "charge_-1": {"change_in_formation_energy_meV": [81, 44, 0, -39, -64], "mean_distance_from_F_to_its_2_nearest_Zr_Å": [2.199, 2.219, 2.24, 2.262, 2.284], "mean_distance_from_N_to_its_2_nearest_Zr_Å": [2.119, 2.131, 2.143, 2.157, 2.173]}, "(+2/0)_between_different_centres_above_the_valence_band_eV": [1.717, 1.74, 1.764, 1.794, 1.837], "(0/-1)_above_the_valence_band_eV": [5.411, 5.403, 5.386, 5.369, 5.36]}, "uniaxial_stress_along_[1 0 0]": {"strain_%": [-1.0, 0.0, 1.0], "stress_GPa": [-3.24, 0.0, 2.98], "volume_change_per_unit_strain": 0.55, "band_gap_eV": [5.607, 5.627, 5.648], "charge_+2": {"change_in_formation_energy_meV": [11, 0, -14], "the_same_at_the_conduction_band_meV": [-28, 0, 29], "mean_distance_from_F_to_its_2_nearest_Hf_Å": [2.185, 2.191, 2.198], "mean_distance_from_N_to_its_1_nearest_O_Å": [1.508, 1.507, 1.506]}, "charge_0": {"change_in_formation_energy_meV": [0, 0, 3], "mean_distance_from_F_to_its_2_nearest_Zr_Å": [2.212, 2.219, 2.227], "mean_distance_from_N_to_its_2_nearest_Zr_Å": [2.136, 2.144, 2.152]}, "charge_-1": {"change_in_formation_energy_meV": [-27, 0, 30], "mean_distance_from_F_to_its_2_nearest_Zr_Å": [2.233, 2.24, 2.247], "mean_distance_from_N_to_its_2_nearest_Zr_Å": [2.136, 2.143, 2.151]}, "(+2/0)_between_different_centres_above_the_valence_band_eV": [1.758, 1.764, 1.772], "(0/-1)_above_the_valence_band_eV": [5.359, 5.386, 5.413]}}, "run_times": ["HSE06 relaxation and search for lower states of the perfect supercell, in the DFT code (144 atoms): 38 s on one H100.", "HSE06 relaxation and search for lower states, in the DFT code, 3 runs (144 atoms): 38 to 45 s each on one H200.", "HSE06 relaxations and searches for lower states under strain of the perfect supercell, in the DFT code, 2 runs (144 atoms): 71 to 140 s each on one H200.", "HSE06 relaxations and searches for lower states under strain of the perfect supercell, in the DFT code (144 atoms): 72 s on one H100.", "HSE06 relaxations and searches for lower states under strain, in the DFT code, 3 runs (144 atoms): 242 to 331 s each on one H200.", "DD-r²SCAN relaxation and search for lower states of the perfect supercell, in the DFT code (144 atoms): 51 s on one H100.", "DD-r²SCAN relaxation and search for lower states, in the DFT code, 3 runs (144 atoms): 50 to 63 s each on one H200.", "r²SCAN relaxation and search for lower states of the perfect supercell, in the DFT code (144 atoms): 185 s on 8 vCPUs (AMD EPYC).", "r²SCAN relaxation and search for lower states, in the DFT code, 3 runs (144 atoms): 342 to 763 s each on 8 vCPUs (Intel Xeon)."]}